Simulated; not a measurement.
{"series": "Thermal ALD from Co(EtCp)2 and SiHCl3 and then H2", "what_changes": "the film or its face", "about": "These values are gathered from the members' own records, and the series may have further members that aren't given here. A pair of members is compared in the methods that have both. The methods disagree on it if two put it in opposite orders, each by more than any stated margin, and it's otherwise too close to tell if one is within that margin. Signs are counted likewise. A percentage is null where the mean size is within the margin. Agreement between methods doesn't show that they're right.", "quantities": [{"quantity": "the lowest temperature at which the precursor by itself goes on depositing its metal, or a carbide, nitride, oxide or phosphide of it, in K", "methods_and_checks": ["Our own mean-field simulations of thermal ALD on one face of the film, every 25 °C from 50 to 650 °C, with rate constants from plane-wave DFT: rev-vdW-DF2's structures and vibrations, and each functional's single points. Doses are 10 Pa of the precursor for 2 s and 100 Pa of each co-reactant for 10 s. optB88-vdW is close kin to rev-vdW-DF2, and RPBE has no dispersion, which can give a molecule a false barrier to landing. The model has only the film's own surface and buries free carbon only where a quantity says so, so it can miss the decomposition that ends a real window. It assumes that by-products never return, so that an uphill cycle can run, that a dose of Si or B limits itself, and that just one layer of a compound film can react in a cycle, and mixes freely. It also assumes that H and a co-reactant's own species don't crowd the precursor's, though in DFT's layers they do. Many windows rest on that, so a note gives rev-vdW-DF2's value with shared crowding where it differs. Each cycle has its own list of steps, whose choice can change a carbon-bearing precursor's growth hundreds of times, and decide whether there is any. A full layer can jam, since a step's products need their whole size in it, which can give a false lack of growth. Growth can be very sensitive to those sizes: making one residue 7% smaller cut one cycle's a hundredfold, and giving fragments that differ only in H their own sizes, in place of one, moved some onsets by over 200 K, in several functionals alike. Growth counts as the film's where it's near its composition, the precursor doesn't go on depositing with its residues, and no one foreign solid stays favoured, with over one atom a nm² of its foreign elements on the face, through all the doses (in unlimited growth, the precursor's) of the last cycle, or of most of the last ones where they swing. One usually is after some dose, so a real film may be impure. Growth doesn't count as self-limited where a longer dose of the precursor, or of a co-reactant with Al or Zn, was found to raise the deposit steeply, to several layers. All four functionals put every checked deposition from a halide, a carbonyl or RuO4 too far uphill, by about half of its enthalpy's mean size, so a lack of growth, or etching, may be false even where they agree. This model missed our pass mark against published processes (70% of each outcome right, and temperatures within 50 K, better than guessing their median and 75% in order). So did an earlier version, whose cases guided its changes. It ran at its own doses, on flat faces, and is fitted to no case, but wasn't built blind to any. Growth counted, self-limited or not, at any temperature that the paper tried, unless one foreign solid stayed favoured. The figures are rev-vdW-DF2's. Its new cases are too few for a pass. Of 6 processes that grew the metal, it grew it in 3, but all of those are just old cases with one more dose. In 6 that grew an oxide or a nitride, it grew no metal, but nothing else either. For 7 precursors, its temperatures of decomposition were a mean 219 K from the published ones (42% of the absolute temperature; +162 K with its sign), or 120 K (23%; +40 K) if their carbon can become graphite, against 85 K for guessing their median. Many of the published ones are only upper bounds, and one is disputed. On the old cases, which are no test of the changes, it grew the metal in 19 of the 24 that did (RPBE in 4, and rev-vdW-DF2 in 2 if every adsorbate crowds every other), and wrongly in 3 of the 11 that didn't. It was off by 78 K (16%; +58 K) in 18 lowest reported temperatures of growth, against 47 K for guessing, and by 267 K (50%; +255 K) in 8 of decomposition, or 126 K (24%; +37 K) with graphite, against 86 K. Temperatures outside 50 to 650 °C count as those ends, and without graphite 9 of the 15 precursors didn't decompose below 650 °C. Most of the processes that grew the metal burn the ligands of Ru, Rh or Ir, and none confirms the model's growth from a chloride, or of a silicide or an aluminide. The model also missed our pass mark on published processes for Co, Cu, Ni, Pt, W and four nitrides, with no silicide or aluminide among them. They were listed beforehand, but the model was then changed after runs on closely related cycles, and a few weren't calculated. In rev-vdW-DF2 it grew the metal in 13 of 15 that did (7 if every adsorbate crowds every other, and 4 in RPBE), though two of those were only a Cu precursor's own decomposition. The count stayed at 13 until more of nitrogen's steps were added, which made it 14, but that came after these results had been seen, so the gain is no test. It grew the metal in just 2 of 12 more that had been set aside as poorer tests. It grew a conducting nitride in 2 of 10 that did, and only from 450 °C. Of 28 that gave an oxide, another nitride or nothing, it wrongly grew the conductor in 11 (4 with that crowding), and nothing in 14. With O₂ or O₃ as the only co-reactant, all 12 processes of Co, Cu, Ni and W really gave oxides, but it gave the metal in 7. It was off by a mean 122 K (23% of the absolute temperature; +89 K with its sign) in 11 lowest reported temperatures of growth, most of all on the nitrides, against 79 K for guessing their median. In 11 temperatures of decomposition, many only bounds and none on Cu or Ni, it was off by 264 K (51%; +264 K), or 135 K (26%; +84 K) with graphite, against 66 K. Those figures count as 650 °C the 2 that didn't grow below that, and the 7 that didn't decompose (1 with graphite)."], "members": [{"member": "CoSi₂(110)", "note": "No temperature can be given in rev-vdW-DF2, r²SCAN+rVV10 and RPBE. Any metal from the precursor by itself grows at this compound face's rates, though it would soon cover the face, so such growth may be false. The precursor's carbon has no sink in the model's main runs, so any that stays shuts the face, and limits the growth by assumption. A lack of deposition by the precursor alone, or a window's upper end, is therefore no sign that it's stable. In the other limit, if its carbon can also become graphite with no barrier, which may be too easy, the precursor alone first goes on depositing at 400 °C in rev-vdW-DF2. Only bare C atoms and chains become graphite, so any other fragments can jam the face, and delay that by over 100 K.", "optB88-vdW": 798.0}, {"member": "CoSi₂(111)", "note": "No temperature can be given in RPBE. With shared crowding, 698 K. Any metal from the precursor by itself grows at this compound face's rates, though it would soon cover the face, so such growth may be false. The precursor's carbon has no sink in the model's main runs, so any that stays shuts the face, and limits the growth by assumption. A lack of deposition by the precursor alone, or a window's upper end, is therefore no sign that it's stable. In the other limit, if its carbon can also become graphite with no barrier, which may be too easy, the precursor alone first goes on depositing at 350 °C in rev-vdW-DF2. Only bare C atoms and chains become graphite, so any other fragments can jam the face, and delay that by over 100 K.", "rev-vdW-DF2": 723.0, "r²SCAN+rVV10": 873.0, "optB88-vdW": 648.0}]}, {"quantity": "the lowest temperature at which one dose of the precursor by itself leaves a C atom a nm² in broken ligands, in K", "methods_and_checks": ["Our own mean-field simulations of thermal ALD on one face of the film, every 25 °C from 50 to 650 °C, with rate constants from plane-wave DFT: rev-vdW-DF2's structures and vibrations, and each functional's single points. Doses are 10 Pa of the precursor for 2 s and 100 Pa of each co-reactant for 10 s. optB88-vdW is close kin to rev-vdW-DF2, and RPBE has no dispersion, which can give a molecule a false barrier to landing. The model has only the film's own surface and buries free carbon only where a quantity says so, so it can miss the decomposition that ends a real window. It assumes that by-products never return, so that an uphill cycle can run, that a dose of Si or B limits itself, and that just one layer of a compound film can react in a cycle, and mixes freely. It also assumes that H and a co-reactant's own species don't crowd the precursor's, though in DFT's layers they do. Many windows rest on that, so a note gives rev-vdW-DF2's value with shared crowding where it differs. Each cycle has its own list of steps, whose choice can change a carbon-bearing precursor's growth hundreds of times, and decide whether there is any. A full layer can jam, since a step's products need their whole size in it, which can give a false lack of growth. Growth can be very sensitive to those sizes: making one residue 7% smaller cut one cycle's a hundredfold, and giving fragments that differ only in H their own sizes, in place of one, moved some onsets by over 200 K, in several functionals alike. Growth counts as the film's where it's near its composition, the precursor doesn't go on depositing with its residues, and no one foreign solid stays favoured, with over one atom a nm² of its foreign elements on the face, through all the doses (in unlimited growth, the precursor's) of the last cycle, or of most of the last ones where they swing. One usually is after some dose, so a real film may be impure. Growth doesn't count as self-limited where a longer dose of the precursor, or of a co-reactant with Al or Zn, was found to raise the deposit steeply, to several layers. All four functionals put every checked deposition from a halide, a carbonyl or RuO4 too far uphill, by about half of its enthalpy's mean size, so a lack of growth, or etching, may be false even where they agree. This model missed our pass mark against published processes (70% of each outcome right, and temperatures within 50 K, better than guessing their median and 75% in order). So did an earlier version, whose cases guided its changes. It ran at its own doses, on flat faces, and is fitted to no case, but wasn't built blind to any. Growth counted, self-limited or not, at any temperature that the paper tried, unless one foreign solid stayed favoured. The figures are rev-vdW-DF2's. Its new cases are too few for a pass. Of 6 processes that grew the metal, it grew it in 3, but all of those are just old cases with one more dose. In 6 that grew an oxide or a nitride, it grew no metal, but nothing else either. For 7 precursors, its temperatures of decomposition were a mean 219 K from the published ones (42% of the absolute temperature; +162 K with its sign), or 120 K (23%; +40 K) if their carbon can become graphite, against 85 K for guessing their median. Many of the published ones are only upper bounds, and one is disputed. On the old cases, which are no test of the changes, it grew the metal in 19 of the 24 that did (RPBE in 4, and rev-vdW-DF2 in 2 if every adsorbate crowds every other), and wrongly in 3 of the 11 that didn't. It was off by 78 K (16%; +58 K) in 18 lowest reported temperatures of growth, against 47 K for guessing, and by 267 K (50%; +255 K) in 8 of decomposition, or 126 K (24%; +37 K) with graphite, against 86 K. Temperatures outside 50 to 650 °C count as those ends, and without graphite 9 of the 15 precursors didn't decompose below 650 °C. Most of the processes that grew the metal burn the ligands of Ru, Rh or Ir, and none confirms the model's growth from a chloride, or of a silicide or an aluminide. The model also missed our pass mark on published processes for Co, Cu, Ni, Pt, W and four nitrides, with no silicide or aluminide among them. They were listed beforehand, but the model was then changed after runs on closely related cycles, and a few weren't calculated. In rev-vdW-DF2 it grew the metal in 13 of 15 that did (7 if every adsorbate crowds every other, and 4 in RPBE), though two of those were only a Cu precursor's own decomposition. The count stayed at 13 until more of nitrogen's steps were added, which made it 14, but that came after these results had been seen, so the gain is no test. It grew the metal in just 2 of 12 more that had been set aside as poorer tests. It grew a conducting nitride in 2 of 10 that did, and only from 450 °C. Of 28 that gave an oxide, another nitride or nothing, it wrongly grew the conductor in 11 (4 with that crowding), and nothing in 14. With O₂ or O₃ as the only co-reactant, all 12 processes of Co, Cu, Ni and W really gave oxides, but it gave the metal in 7. It was off by a mean 122 K (23% of the absolute temperature; +89 K with its sign) in 11 lowest reported temperatures of growth, most of all on the nitrides, against 79 K for guessing their median. In 11 temperatures of decomposition, many only bounds and none on Cu or Ni, it was off by 264 K (51%; +264 K), or 135 K (26%; +84 K) with graphite, against 66 K. Those figures count as 650 °C the 2 that didn't grow below that, and the 7 that didn't decompose (1 with graphite)."], "members": [{"member": "CoSi₂(110)", "note": "None up to 923 K in RPBE. Perhaps lower in rev-vdW-DF2, r²SCAN+rVV10 and optB88-vdW. Any metal from the precursor by itself grows at this compound face's rates, though it would soon cover the face, so such growth may be false. The precursor's carbon has no sink in the model's main runs, so any that stays shuts the face, and limits the growth by assumption. A lack of deposition by the precursor alone, or a window's upper end, is therefore no sign that it's stable. In the other limit, if its carbon can also become graphite with no barrier, which may be too easy, the precursor alone first goes on depositing at 400 °C in rev-vdW-DF2. Only bare C atoms and chains become graphite, so any other fragments can jam the face, and delay that by over 100 K.", "rev-vdW-DF2": 323.0, "r²SCAN+rVV10": 323.0, "optB88-vdW": 323.0}, {"member": "CoSi₂(111)", "note": "None up to 923 K in RPBE. Any metal from the precursor by itself grows at this compound face's rates, though it would soon cover the face, so such growth may be false. The precursor's carbon has no sink in the model's main runs, so any that stays shuts the face, and limits the growth by assumption. A lack of deposition by the precursor alone, or a window's upper end, is therefore no sign that it's stable. In the other limit, if its carbon can also become graphite with no barrier, which may be too easy, the precursor alone first goes on depositing at 350 °C in rev-vdW-DF2. Only bare C atoms and chains become graphite, so any other fragments can jam the face, and delay that by over 100 K.", "rev-vdW-DF2": 398.0, "r²SCAN+rVV10": 423.0, "optB88-vdW": 423.0}], "agreement": {"margin": 25.0, "all methods": {"on_each_member's_sign": {"agree": 2, "disagree": 0}, "on_each_pair's_order": {"agree": 1, "disagree": 0}}, "r²SCAN+rVV10 against rev-vdW-DF2": {"on_each_member's_sign": {"agree": 2, "disagree": 0}, "on_each_pair's_order": {"agree": 1, "disagree": 0}, "mean_difference": 12.5, "mean_absolute_difference_as_percent_of_the_mean_size": 3.5, "mean_absolute_difference_in_changes_between_members_as_percent_of_their_mean_size": 33.3}, "optB88-vdW against rev-vdW-DF2": {"on_each_member's_sign": {"agree": 2, "disagree": 0}, "on_each_pair's_order": {"agree": 1, "disagree": 0}, "mean_difference": 12.5, "mean_absolute_difference_as_percent_of_the_mean_size": 3.5, "mean_absolute_difference_in_changes_between_members_as_percent_of_their_mean_size": 33.3}}}, {"quantity": "the lowest temperature at which the precursor by itself goes on depositing if its carbon can also become graphite with no barrier, in K", "methods_and_checks": ["Our own mean-field simulations of thermal ALD on one face of the film, every 25 °C from 50 to 650 °C, with rate constants from plane-wave DFT: rev-vdW-DF2's structures and vibrations, and each functional's single points. Doses are 10 Pa of the precursor for 2 s and 100 Pa of each co-reactant for 10 s. optB88-vdW is close kin to rev-vdW-DF2, and RPBE has no dispersion, which can give a molecule a false barrier to landing. The model has only the film's own surface and buries free carbon only where a quantity says so, so it can miss the decomposition that ends a real window. It assumes that by-products never return, so that an uphill cycle can run, that a dose of Si or B limits itself, and that just one layer of a compound film can react in a cycle, and mixes freely. It also assumes that H and a co-reactant's own species don't crowd the precursor's, though in DFT's layers they do. Many windows rest on that, so a note gives rev-vdW-DF2's value with shared crowding where it differs. Each cycle has its own list of steps, whose choice can change a carbon-bearing precursor's growth hundreds of times, and decide whether there is any. A full layer can jam, since a step's products need their whole size in it, which can give a false lack of growth. Growth can be very sensitive to those sizes: making one residue 7% smaller cut one cycle's a hundredfold, and giving fragments that differ only in H their own sizes, in place of one, moved some onsets by over 200 K, in several functionals alike. Growth counts as the film's where it's near its composition, the precursor doesn't go on depositing with its residues, and no one foreign solid stays favoured, with over one atom a nm² of its foreign elements on the face, through all the doses (in unlimited growth, the precursor's) of the last cycle, or of most of the last ones where they swing. One usually is after some dose, so a real film may be impure. Growth doesn't count as self-limited where a longer dose of the precursor, or of a co-reactant with Al or Zn, was found to raise the deposit steeply, to several layers. All four functionals put every checked deposition from a halide, a carbonyl or RuO4 too far uphill, by about half of its enthalpy's mean size, so a lack of growth, or etching, may be false even where they agree. This model missed our pass mark against published processes (70% of each outcome right, and temperatures within 50 K, better than guessing their median and 75% in order). So did an earlier version, whose cases guided its changes. It ran at its own doses, on flat faces, and is fitted to no case, but wasn't built blind to any. Growth counted, self-limited or not, at any temperature that the paper tried, unless one foreign solid stayed favoured. The figures are rev-vdW-DF2's. Its new cases are too few for a pass. Of 6 processes that grew the metal, it grew it in 3, but all of those are just old cases with one more dose. In 6 that grew an oxide or a nitride, it grew no metal, but nothing else either. For 7 precursors, its temperatures of decomposition were a mean 219 K from the published ones (42% of the absolute temperature; +162 K with its sign), or 120 K (23%; +40 K) if their carbon can become graphite, against 85 K for guessing their median. Many of the published ones are only upper bounds, and one is disputed. On the old cases, which are no test of the changes, it grew the metal in 19 of the 24 that did (RPBE in 4, and rev-vdW-DF2 in 2 if every adsorbate crowds every other), and wrongly in 3 of the 11 that didn't. It was off by 78 K (16%; +58 K) in 18 lowest reported temperatures of growth, against 47 K for guessing, and by 267 K (50%; +255 K) in 8 of decomposition, or 126 K (24%; +37 K) with graphite, against 86 K. Temperatures outside 50 to 650 °C count as those ends, and without graphite 9 of the 15 precursors didn't decompose below 650 °C. Most of the processes that grew the metal burn the ligands of Ru, Rh or Ir, and none confirms the model's growth from a chloride, or of a silicide or an aluminide. The model also missed our pass mark on published processes for Co, Cu, Ni, Pt, W and four nitrides, with no silicide or aluminide among them. They were listed beforehand, but the model was then changed after runs on closely related cycles, and a few weren't calculated. In rev-vdW-DF2 it grew the metal in 13 of 15 that did (7 if every adsorbate crowds every other, and 4 in RPBE), though two of those were only a Cu precursor's own decomposition. The count stayed at 13 until more of nitrogen's steps were added, which made it 14, but that came after these results had been seen, so the gain is no test. It grew the metal in just 2 of 12 more that had been set aside as poorer tests. It grew a conducting nitride in 2 of 10 that did, and only from 450 °C. Of 28 that gave an oxide, another nitride or nothing, it wrongly grew the conductor in 11 (4 with that crowding), and nothing in 14. With O₂ or O₃ as the only co-reactant, all 12 processes of Co, Cu, Ni and W really gave oxides, but it gave the metal in 7. It was off by a mean 122 K (23% of the absolute temperature; +89 K with its sign) in 11 lowest reported temperatures of growth, most of all on the nitrides, against 79 K for guessing their median. In 11 temperatures of decomposition, many only bounds and none on Cu or Ni, it was off by 264 K (51%; +264 K), or 135 K (26%; +84 K) with graphite, against 66 K. Those figures count as 650 °C the 2 that didn't grow below that, and the 7 that didn't decompose (1 with graphite)."], "members": [{"member": "CoSi₂(110)", "note": "No temperature can be given in RPBE. With shared crowding, none. Any metal from the precursor by itself grows at this compound face's rates, though it would soon cover the face, so such growth may be false. The precursor's carbon has no sink in the model's main runs, so any that stays shuts the face, and limits the growth by assumption. A lack of deposition by the precursor alone, or a window's upper end, is therefore no sign that it's stable. In the other limit, if its carbon can also become graphite with no barrier, which may be too easy, the precursor alone first goes on depositing at 400 °C in rev-vdW-DF2. Only bare C atoms and chains become graphite, so any other fragments can jam the face, and delay that by over 100 K.", "rev-vdW-DF2": 673.0, "r²SCAN+rVV10": 648.0, "optB88-vdW": 698.0}, {"member": "CoSi₂(111)", "note": "No temperature can be given in RPBE. With shared crowding, none. Any metal from the precursor by itself grows at this compound face's rates, though it would soon cover the face, so such growth may be false. The precursor's carbon has no sink in the model's main runs, so any that stays shuts the face, and limits the growth by assumption. A lack of deposition by the precursor alone, or a window's upper end, is therefore no sign that it's stable. In the other limit, if its carbon can also become graphite with no barrier, which may be too easy, the precursor alone first goes on depositing at 350 °C in rev-vdW-DF2. Only bare C atoms and chains become graphite, so any other fragments can jam the face, and delay that by over 100 K.", "rev-vdW-DF2": 623.0, "r²SCAN+rVV10": 623.0, "optB88-vdW": 573.0}], "agreement": {"margin": 25.0, "all methods": {"on_each_member's_sign": {"agree": 2, "disagree": 0}, "on_each_pair's_order": {"agree": 0, "disagree": 0, "too_close_to_tell": 1}}, "r²SCAN+rVV10 against rev-vdW-DF2": {"on_each_member's_sign": {"agree": 2, "disagree": 0}, "on_each_pair's_order": {"agree": 0, "disagree": 0, "too_close_to_tell": 1}, "mean_difference": -12.5, "mean_absolute_difference_as_percent_of_the_mean_size": 1.9, "mean_absolute_difference_in_changes_between_members_as_percent_of_their_mean_size": 50.0}, "optB88-vdW against rev-vdW-DF2": {"on_each_member's_sign": {"agree": 2, "disagree": 0}, "on_each_pair's_order": {"agree": 1, "disagree": 0}, "mean_difference": -12.5, "mean_absolute_difference_as_percent_of_the_mean_size": 5.8, "mean_absolute_difference_in_changes_between_members_as_percent_of_their_mean_size": 150.0}}}, {"quantity": "the width of the film's window of self-limited growth up to 400 °C, in K (25 for each temperature in it)", "methods_and_checks": ["Our own mean-field simulations of thermal ALD on one face of the film, every 25 °C from 50 to 650 °C, with rate constants from plane-wave DFT: rev-vdW-DF2's structures and vibrations, and each functional's single points. Doses are 10 Pa of the precursor for 2 s and 100 Pa of each co-reactant for 10 s. optB88-vdW is close kin to rev-vdW-DF2, and RPBE has no dispersion, which can give a molecule a false barrier to landing. The model has only the film's own surface and buries free carbon only where a quantity says so, so it can miss the decomposition that ends a real window. It assumes that by-products never return, so that an uphill cycle can run, that a dose of Si or B limits itself, and that just one layer of a compound film can react in a cycle, and mixes freely. It also assumes that H and a co-reactant's own species don't crowd the precursor's, though in DFT's layers they do. Many windows rest on that, so a note gives rev-vdW-DF2's value with shared crowding where it differs. Each cycle has its own list of steps, whose choice can change a carbon-bearing precursor's growth hundreds of times, and decide whether there is any. A full layer can jam, since a step's products need their whole size in it, which can give a false lack of growth. Growth can be very sensitive to those sizes: making one residue 7% smaller cut one cycle's a hundredfold, and giving fragments that differ only in H their own sizes, in place of one, moved some onsets by over 200 K, in several functionals alike. Growth counts as the film's where it's near its composition, the precursor doesn't go on depositing with its residues, and no one foreign solid stays favoured, with over one atom a nm² of its foreign elements on the face, through all the doses (in unlimited growth, the precursor's) of the last cycle, or of most of the last ones where they swing. One usually is after some dose, so a real film may be impure. Growth doesn't count as self-limited where a longer dose of the precursor, or of a co-reactant with Al or Zn, was found to raise the deposit steeply, to several layers. All four functionals put every checked deposition from a halide, a carbonyl or RuO4 too far uphill, by about half of its enthalpy's mean size, so a lack of growth, or etching, may be false even where they agree. This model missed our pass mark against published processes (70% of each outcome right, and temperatures within 50 K, better than guessing their median and 75% in order). So did an earlier version, whose cases guided its changes. It ran at its own doses, on flat faces, and is fitted to no case, but wasn't built blind to any. Growth counted, self-limited or not, at any temperature that the paper tried, unless one foreign solid stayed favoured. The figures are rev-vdW-DF2's. Its new cases are too few for a pass. Of 6 processes that grew the metal, it grew it in 3, but all of those are just old cases with one more dose. In 6 that grew an oxide or a nitride, it grew no metal, but nothing else either. For 7 precursors, its temperatures of decomposition were a mean 219 K from the published ones (42% of the absolute temperature; +162 K with its sign), or 120 K (23%; +40 K) if their carbon can become graphite, against 85 K for guessing their median. Many of the published ones are only upper bounds, and one is disputed. On the old cases, which are no test of the changes, it grew the metal in 19 of the 24 that did (RPBE in 4, and rev-vdW-DF2 in 2 if every adsorbate crowds every other), and wrongly in 3 of the 11 that didn't. It was off by 78 K (16%; +58 K) in 18 lowest reported temperatures of growth, against 47 K for guessing, and by 267 K (50%; +255 K) in 8 of decomposition, or 126 K (24%; +37 K) with graphite, against 86 K. Temperatures outside 50 to 650 °C count as those ends, and without graphite 9 of the 15 precursors didn't decompose below 650 °C. Most of the processes that grew the metal burn the ligands of Ru, Rh or Ir, and none confirms the model's growth from a chloride, or of a silicide or an aluminide. The model also missed our pass mark on published processes for Co, Cu, Ni, Pt, W and four nitrides, with no silicide or aluminide among them. They were listed beforehand, but the model was then changed after runs on closely related cycles, and a few weren't calculated. In rev-vdW-DF2 it grew the metal in 13 of 15 that did (7 if every adsorbate crowds every other, and 4 in RPBE), though two of those were only a Cu precursor's own decomposition. The count stayed at 13 until more of nitrogen's steps were added, which made it 14, but that came after these results had been seen, so the gain is no test. It grew the metal in just 2 of 12 more that had been set aside as poorer tests. It grew a conducting nitride in 2 of 10 that did, and only from 450 °C. Of 28 that gave an oxide, another nitride or nothing, it wrongly grew the conductor in 11 (4 with that crowding), and nothing in 14. With O₂ or O₃ as the only co-reactant, all 12 processes of Co, Cu, Ni and W really gave oxides, but it gave the metal in 7. It was off by a mean 122 K (23% of the absolute temperature; +89 K with its sign) in 11 lowest reported temperatures of growth, most of all on the nitrides, against 79 K for guessing their median. In 11 temperatures of decomposition, many only bounds and none on Cu or Ni, it was off by 264 K (51%; +264 K), or 135 K (26%; +84 K) with graphite, against 66 K. Those figures count as 650 °C the 2 that didn't grow below that, and the 7 that didn't decompose (1 with graphite)."], "members": [{"member": "CoSi₂(110)", "note": "Any metal from the precursor by itself grows at this compound face's rates, though it would soon cover the face, so such growth may be false. The precursor's carbon has no sink in the model's main runs, so any that stays shuts the face, and limits the growth by assumption. A lack of deposition by the precursor alone, or a window's upper end, is therefore no sign that it's stable. In the other limit, if its carbon can also become graphite with no barrier, which may be too easy, the precursor alone first goes on depositing at 400 °C in rev-vdW-DF2. Only bare C atoms and chains become graphite, so any other fragments can jam the face, and delay that by over 100 K. Up to 400 °C the film is etched as CoCl2 in only some functionals (375 to 400 °C in r²SCAN+rVV10; 375 to 400 °C in optB88-vdW; 400 °C in RPBE), so that may be their error.", "rev-vdW-DF2": 0.0, "r²SCAN+rVV10": 0.0, "optB88-vdW": 0.0, "RPBE": 0.0}, {"member": "CoSi₂(111)", "note": "Any metal from the precursor by itself grows at this compound face's rates, though it would soon cover the face, so such growth may be false. The precursor's carbon has no sink in the model's main runs, so any that stays shuts the face, and limits the growth by assumption. A lack of deposition by the precursor alone, or a window's upper end, is therefore no sign that it's stable. In the other limit, if its carbon can also become graphite with no barrier, which may be too easy, the precursor alone first goes on depositing at 350 °C in rev-vdW-DF2. Only bare C atoms and chains become graphite, so any other fragments can jam the face, and delay that by over 100 K. Growth counts as self-limited at 325 to 450 °C in optB88-vdW, though it's unlimited at a lower temperature. Only thresholds tell the two apart, so it may still rise in step with the dose.", "rev-vdW-DF2": 0.0, "r²SCAN+rVV10": 0.0, "optB88-vdW": 0.0, "RPBE": 0.0}], "agreement": {"margin": 25.0, "all methods but RPBE": {"on_each_member's_sign": {"agree": 0, "disagree": 0, "too_close_to_tell": 2}, "on_each_pair's_order": {"agree": 0, "disagree": 0, "too_close_to_tell": 1}}, "all methods": {"on_each_member's_sign": {"agree": 0, "disagree": 0, "too_close_to_tell": 2}, "on_each_pair's_order": {"agree": 0, "disagree": 0, "too_close_to_tell": 1}}, "r²SCAN+rVV10 against rev-vdW-DF2": {"on_each_member's_sign": {"agree": 0, "disagree": 0, "too_close_to_tell": 2}, "on_each_pair's_order": {"agree": 0, "disagree": 0, "too_close_to_tell": 1}, "mean_difference": 0.0, "mean_absolute_difference_as_percent_of_the_mean_size": null, "mean_absolute_difference_in_changes_between_members_as_percent_of_their_mean_size": null}, "optB88-vdW against rev-vdW-DF2": {"on_each_member's_sign": {"agree": 0, "disagree": 0, "too_close_to_tell": 2}, "on_each_pair's_order": {"agree": 0, "disagree": 0, "too_close_to_tell": 1}, "mean_difference": 0.0, "mean_absolute_difference_as_percent_of_the_mean_size": null, "mean_absolute_difference_in_changes_between_members_as_percent_of_their_mean_size": null}, "RPBE against rev-vdW-DF2": {"on_each_member's_sign": {"agree": 0, "disagree": 0, "too_close_to_tell": 2}, "on_each_pair's_order": {"agree": 0, "disagree": 0, "too_close_to_tell": 1}, "mean_difference": 0.0, "mean_absolute_difference_as_percent_of_the_mean_size": null, "mean_absolute_difference_in_changes_between_members_as_percent_of_their_mean_size": null}}}]}